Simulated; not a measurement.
{"material": "Fm-3m GeTe(111) on R3m MoS₂(0001)", "family": "junctions of semiconductors and insulators", "design": {"substrate": "MoS2 R3m", "film": "GeTe Fm-3m", "fit": 1}, "method": "One abrupt interface between two stoichiometric slabs in vacuum, at 0 K, with the film strained to the substrate. Indices are on the axes of each space group's standard setting. Each crystal was relaxed beforehand in r²SCAN+rVV10 in VASP. The learned potential PET-MAD ranked its faces and endings, and with D3 chose the arrangement, and but for magnetic metals and some other magnets set the film's thinning and inner displacements and each slab's far face, which DFT holds as they are. r²SCAN+rVV10 in our DFT code (PAW, 480 eV, dipole correction) relaxed up to 6 Å on each side of the interface, and the same atoms of each slab alone, for up to three pairs of endings. The values are those of the pair with the highest work of separation less the cost of its two cuts, which is the potential's less what the bare slabs gain in DFT. Band edges are those of the unstrained bulk crystals in HSE06, plus any spin–orbit shift from r²SCAN in VASP, lined up by the atoms' potentials in each slab's middle, and followed to the interface along any field there.", "check_against_measurements": {"summary": "The valence offsets were compared with published measurements on 103 pairs, whatever face was measured, and the conduction offsets on 40, many of them derived from measured gaps. They were 0.91 and 0.93 eV off (root mean square). Half of the valence offsets were within 0.38 eV, but 19 missed by over 1 eV, and the worst by 3.9 eV. Sorted afterwards, those with a face that is said to be made neutral by a partly filled plane, or with a warning of a field, did no better than predicting no change, and those with a gap of over 6 eV were about 1.2 eV off. The work and the dipole are unchecked. About a fifth of the library was added after this comparison: most of its magnets, ordered alloys and semimetals, every crystal of over 24 atoms, and those with Pr, Nd or a noble gas.", "properties": {"valence offset": {"bar": "missed, with a mean error in a change of 0.92 eV, against a bar of 0.35 and 1.76 for predicting no change", "least_change_taken_as_resolved": "0.95 eV"}, "conduction offset": {"bar": "missed, with a mean error in a change of 0.70 eV, against a bar of 0.35 and 1.42 for predicting no change", "least_change_taken_as_resolved": "0.95 eV"}}}, "known_limit": "Our DFT code often warns that a k-mesh, which is shifted off Γ, lacks the crystal's symmetry. For 107 bulk crystals with that warning, the HSE06 gaps were within 0.1 eV of VASP's. Its effect on the slabs is untested.", "warnings": ["Spin–orbit coupling may close or invert GeTe's gap, which these edges don't allow for, so they may be out by a few tenths of an eV.", "Nothing tests how far the two crystals would react in time, or whether this interface could be grown. Other faces, endings or oxygen contents can give very different values."], "caution": "Some of these results are doubtful; see the notes after them.", "substrate": {"formula": "MoS2", "space_group": "R3m", "lattice_lengths_A": [3.178, 3.178, 18.608], "face": "(0001)", "cells_in_the_ending": 1, "outer_planes_before_relaxing": "S, Mo at 1.6 Å", "on_the_relaxed_bare_face": "each element's outermost atom lies at a depth of 0.0 Å for S and 1.6 Å for Mo", "hse06_gap_eV": 1.41, "r2scan_rvv10_gap_without_spin_orbit_coupling_eV": 1.02, "spin_orbit_coupling_included": true, "bare_ionisation_energy_eV": 5.74, "bare_electron_affinity_eV": 4.33}, "film": {"formula": "GeTe", "space_group": "Fm-3m", "lattice_lengths_A": [5.945, 5.945, 5.945], "face": "(111)", "cells_in_the_ending": 2, "outer_planes_before_relaxing": "Ge, Te₂ at 1.7 Å", "on_the_relaxed_bare_face": "each element's outermost atom lies at a depth of 0.0 Å for Ge and 1.3 Å for Te", "note": "The lattice lengths are the unstrained crystal's, and the bare levels the strained film's.", "hse06_gap_eV": 0.28, "r2scan_rvv10_gap_without_spin_orbit_coupling_eV": 0.12, "spin_orbit_coupling_included": true, "bare_ionisation_energy_eV": 4.43, "bare_electron_affinity_eV": 4.15}, "fit": "4 cells of GeTe(111) on 7 of MoS₂(0001), with [10-1] along [41-50], in 61.2 Å² and 140 atoms; the film is strained by +0.0% and +0.0% in the plane and +0.1% along its normal", "values": {"valence_offset_eV": 1.11, "conduction_offset_eV": -0.02, "work_of_separation_J_per_m2": 0.32, "shortest_distance_across_A": 2.94, "interface_dipole_eV": -0.2, "alignment": "between types I and II, as the two conduction edges are nearly level"}, "standard_errors": {}, "definitions": {"valence_offset_eV": "The film's valence edge less the substrate's.", "conduction_offset_eV": "The film's conduction edge less the substrate's.", "work_of_separation_J_per_m2": "The energy to part the interface into two relaxed slabs, with the film still strained.", "shortest_distance_across_A": "The shortest distance between an atom of the substrate and one of the film.", "interface_dipole_eV": "How far joining raises the film's levels against the substrate's, from where a common vacuum level puts them."}, "search": ["the learned potential PET-MAD, with D3's dispersion, relaxed 32 placings, and has a work of separation of 0.40 J/m² for this one", "MoS₂ ends, before relaxing and in one cell of its face, in S, Mo at 1.6 Å", "GeTe(111) is made neutral by a partly filled outer plane, and ends, before relaxing and in 2 cells of its face, in Ge, Te₂ at 1.7 Å"], "other_endings": [], "bonding": "shortest distance across 2.94 Å (Ge–S, the film's atom first); contacts within 1.17 times their covalent radii and 0.7 Å of both atoms' shortest: none", "structure": {"cell_A": [[-1.589, 8.256, 0.0], [-6.355, -5.504, 0.0], [0.0, 0.0, 61.44]], "symbols": "S Mo S S Mo S S Mo S S Mo S S Mo S S Mo S S Mo S S Mo S S Mo S S Mo S S Mo S S Mo S S Mo S S Mo S S Mo S S Mo S S Mo S S Mo S S Mo S S Mo S S Mo S S Mo S S Mo S S Mo S S Mo S S Mo S S Mo S S Mo S Ge Te Te Ge Ge Te Te Ge Ge Te Te Ge Ge Te Te Ge Ge Te Te Ge Ge Te Te Ge Ge Te Te Ge Ge Te Te Ge Ge Te Te Ge Ge Te Te Ge Ge Te Te Ge Ge Te Te Ge Ge Te Te Ge Ge Te Te Ge", "substrate_atoms": 84, "positions_from_the_learned_potential_A": [[-3.18, -1.83, 6.87], [-3.18, 0.01, 8.43], [-3.18, -1.82, 9.98], [-4.77, -2.75, 13.02], [-4.77, -0.92, 14.57], [-4.77, -2.75, 16.13], [-4.77, -0.92, 19.22], [-3.18, -1.83, 20.77], [-4.77, -0.92, 22.33], [-3.18, -1.85, 25.35], [-3.18, -0.01, 26.91], [-3.19, -1.85, 28.46], [-4.77, 0.93, 6.87], [-4.77, 2.76, 8.43], [-4.77, 0.93, 9.98], [-6.36, 0.0, 13.02], [-6.36, 1.83, 14.57], [-6.36, 0.0, 16.13], [-6.36, 1.83, 19.22], [-4.77, 0.92, 20.77], [-6.36, 1.83, 22.33], [-4.77, 0.9, 25.35], [-4.77, 2.75, 26.9], [-4.78, 0.92, 28.44], [-1.59, 0.93, 6.87], [-1.59, 2.76, 8.43], [-1.59, 0.93, 9.98], [-3.18, 0.0, 13.02], [-3.18, 1.83, 14.57], [-3.18, 0.0, 16.13], [-3.18, 1.83, 19.22], [-1.59, 0.92, 20.77], [-3.18, 1.83, 22.33], [-1.59, 0.9, 25.35], [-1.58, 2.73, 26.9], [-1.59, 0.9, 28.47], [-3.18, 3.68, 6.87], [-3.18, 5.51, 8.43], [-3.18, 3.68, 9.98], [-4.77, 2.75, 13.02], [-4.77, 4.59, 14.57], [-4.77, 2.75, 16.13], [-4.77, 4.59, 19.22], [-3.18, 3.67, 20.77], [-4.77, 4.59, 22.33], [-3.17, 3.66, 25.35], [-3.17, 5.49, 26.91], [-3.16, 3.66, 28.44], [-6.36, 3.68, 6.87], [-4.77, -2.74, 8.43], [-6.36, 3.68, 9.98], [-0.0, 0.0, 13.02], [-6.36, -3.67, 14.57], [-7.94, 2.75, 16.13], [-6.36, -3.67, 19.22], [-6.36, 3.67, 20.77], [-6.36, -3.67, 22.33], [-6.36, 3.65, 25.35], [-4.77, -2.77, 26.9], [-6.36, 3.66, 28.45], [-6.36, -1.83, 6.87], [-6.36, 0.01, 8.43], [-6.36, -1.82, 9.98], [-1.59, 2.75, 13.02], [-1.59, 4.59, 14.57], [-1.59, 2.75, 16.13], [-1.59, 4.59, 19.22], [-6.36, -1.83, 20.77], [-1.59, 4.59, 22.33], [-6.36, -1.85, 25.35], [-6.36, -0.02, 26.91], [-6.36, -1.86, 28.47], [-1.59, 6.43, 6.87], [-0.0, 0.01, 8.43], [-1.59, 6.43, 9.98], [-3.18, 5.5, 13.02], [-1.59, -0.92, 14.57], [-3.18, 5.5, 16.13], [-1.59, -0.92, 19.22], [-1.59, 6.42, 20.77], [-1.59, -0.92, 22.33], [-1.59, 6.41, 25.35], [-1.6, 8.23, 26.91], [-1.59, 6.41, 28.47], [-2.34, 4.59, 54.57], [-2.36, -1.83, 53.2], [-5.57, -4.59, 53.17], [-1.5, 6.9, 51.64], [-4.64, 4.14, 51.13], [-2.38, 4.58, 49.58], [-4.73, -2.29, 49.66], [-5.5, -4.58, 47.9], [-3.12, 2.29, 47.9], [-1.53, 6.88, 46.18], [-4.71, 4.13, 46.18], [-4.71, -2.29, 44.46], [-2.33, 4.59, 44.46], [-5.5, -4.58, 42.74], [-3.12, 2.29, 42.74], [-4.71, 4.13, 41.03], [-1.53, 6.88, 41.03], [-4.71, -2.29, 39.31], [-2.33, 4.59, 39.31], [-2.33, -1.83, 37.59], [-5.5, -4.58, 37.59], [-4.65, 4.14, 35.94], [-1.53, 6.88, 35.86], [-2.42, 4.6, 34.35], [-4.75, -2.3, 33.85], [-2.21, -1.87, 32.42], [-5.5, -4.57, 32.34], [-4.72, 4.16, 31.01], [-1.54, 0.46, 54.57], [-3.16, 2.3, 53.2], [-6.37, -0.47, 53.17], [-0.7, 2.77, 51.64], [-3.85, 0.01, 51.13], [-1.59, 0.45, 49.58], [-5.52, 1.83, 49.66], [-6.3, -0.46, 47.9], [-2.33, -1.83, 47.9], [-0.74, 2.75, 46.18], [-3.92, 0.0, 46.18], [-5.5, 1.84, 44.46], [-1.53, 0.46, 44.46], [-6.3, -0.46, 42.74], [-2.33, -1.83, 42.74], [-3.92, 0.0, 41.03], [-0.74, 2.75, 41.03], [-5.5, 1.84, 39.31], [-1.53, 0.46, 39.31], [-3.12, 2.29, 37.59], [-6.3, -0.46, 37.59], [-3.86, 0.01, 35.93], [-0.71, 2.74, 35.88], [-1.58, 0.46, 34.36], [-5.56, 1.83, 33.84], [-3.08, 2.31, 32.34], [-6.24, -0.44, 32.29], [-3.85, -0.03, 31.01]], "relaxed_positions_A": [[-3.18, -1.83, 6.87], [-3.18, 0.01, 8.43], [-3.18, -1.82, 9.98], [-4.77, -2.75, 13.02], [-4.77, -0.92, 14.57], [-4.77, -2.75, 16.13], [-4.77, -0.92, 19.22], [-3.18, -1.83, 20.77], [-4.77, -0.92, 22.33], [-3.19, -1.84, 25.38], [-3.2, -0.0, 26.93], [-3.2, -1.84, 28.49], [-4.77, 0.93, 6.87], [-4.77, 2.76, 8.43], [-4.77, 0.93, 9.98], [-6.36, 0.0, 13.02], [-6.36, 1.83, 14.57], [-6.36, 0.0, 16.13], [-6.36, 1.83, 19.22], [-4.77, 0.92, 20.77], [-6.36, 1.83, 22.33], [-4.79, 0.91, 25.38], [-4.78, 2.76, 26.92], [-4.79, 0.93, 28.48], [-1.59, 0.93, 6.87], [-1.59, 2.76, 8.43], [-1.59, 0.93, 9.98], [-3.18, 0.0, 13.02], [-3.18, 1.83, 14.57], [-3.18, 0.0, 16.13], [-3.18, 1.83, 19.22], [-1.59, 0.92, 20.77], [-3.18, 1.83, 22.33], [-1.61, 0.91, 25.38], [-1.6, 2.74, 26.93], [-1.61, 0.91, 28.5], [-3.18, 3.68, 6.87], [-3.18, 5.51, 8.43], [-3.18, 3.68, 9.98], [-4.77, 2.75, 13.02], [-4.77, 4.59, 14.57], [-4.77, 2.75, 16.13], [-4.77, 4.59, 19.22], [-3.18, 3.67, 20.77], [-4.77, 4.59, 22.33], [-3.19, 3.67, 25.38], [-3.19, 5.5, 26.94], [-3.18, 3.66, 28.48], [-6.36, 3.68, 6.87], [-4.77, -2.74, 8.43], [-6.36, 3.68, 9.98], [0.0, 0.0, 13.02], [-6.36, -3.67, 14.57], [-7.94, 2.75, 16.13], [-6.36, -3.67, 19.22], [-6.36, 3.67, 20.77], [-6.36, -3.67, 22.33], [-6.38, 3.67, 25.38], [-4.79, -2.76, 26.93], [-6.37, 3.66, 28.48], [-6.36, -1.83, 6.87], [-6.36, 0.01, 8.43], [-6.36, -1.82, 9.98], [-1.59, 2.75, 13.02], [-1.59, 4.59, 14.57], [-1.59, 2.75, 16.13], [-1.59, 4.59, 19.22], [-6.36, -1.83, 20.77], [-1.59, 4.59, 22.33], [-6.37, -1.84, 25.38], [-6.38, -0.01, 26.94], [-6.37, -1.85, 28.5], [-1.59, 6.43, 6.87], [-0.0, 0.01, 8.43], [-1.59, 6.43, 9.98], [-3.18, 5.5, 13.02], [-1.59, -0.92, 14.57], [-3.18, 5.5, 16.13], [-1.59, -0.92, 19.22], [-1.59, 6.42, 20.77], [-1.59, -0.92, 22.33], [-1.6, 6.41, 25.38], [-1.61, 8.24, 26.93], [-1.61, 6.42, 28.5], [-2.3, 4.59, 54.53], [-2.32, -1.84, 53.16], [-5.53, -4.6, 53.13], [-1.46, 6.89, 51.6], [-4.6, 4.14, 51.09], [-2.34, 4.58, 49.54], [-4.69, -2.3, 49.62], [-5.47, -4.59, 47.86], [-3.08, 2.29, 47.86], [-1.49, 6.88, 46.14], [-4.67, 4.13, 46.14], [-4.67, -2.29, 44.42], [-2.29, 4.58, 44.42], [-5.47, -4.59, 42.7], [-3.08, 2.29, 42.7], [-4.67, 4.13, 40.99], [-1.49, 6.88, 40.99], [-4.67, -2.29, 39.27], [-2.29, 4.58, 39.27], [-2.29, -1.84, 37.55], [-5.47, -4.59, 37.55], [-4.65, 4.12, 35.87], [-1.47, 6.87, 35.85], [-2.37, 4.61, 34.35], [-4.73, -2.29, 33.9], [-2.19, -1.88, 32.42], [-5.5, -4.6, 32.37], [-4.73, 4.13, 31.11], [-1.5, 0.46, 54.53], [-3.12, 2.29, 53.16], [-6.33, -0.47, 53.13], [-0.66, 2.77, 51.6], [-3.81, 0.01, 51.09], [-1.55, 0.45, 49.54], [-5.48, 1.83, 49.62], [-6.26, -0.46, 47.86], [-2.29, -1.84, 47.86], [-0.7, 2.75, 46.14], [-3.88, -0.0, 46.14], [-5.47, 1.83, 44.42], [-1.49, 0.46, 44.42], [-6.26, -0.46, 42.7], [-2.29, -1.84, 42.7], [-3.88, -0.0, 40.99], [-0.7, 2.75, 40.99], [-5.47, 1.83, 39.27], [-1.49, 0.46, 39.27], [-3.08, 2.29, 37.55], [-6.26, -0.46, 37.55], [-3.85, -0.0, 35.87], [-0.67, 2.75, 35.86], [-1.54, 0.48, 34.36], [-5.53, 1.83, 33.88], [-3.04, 2.29, 32.35], [-6.24, -0.47, 32.32], [-3.86, -0.05, 31.1]], "largest_force_eV_per_A": 0.031}, "notes_on_the_results": {"warnings": ["GeTe's bare levels, and so the dipole, are those of its partly filled plane, and may be far from a real surface's. So may the line-up, where the crystals hardly bond."]}, "run_times": ["structure search with the learned potential PET-MAD and D3 (140 atoms): 129 s on 16 vCPUs (Intel Xeon).", "r²SCAN+rVV10 potentials and edges of a bulk crystal in our DFT code, 2 runs (2 to 3 atoms): 3 to 9 s each on 16 vCPUs (AMD EPYC).", "HSE06 band edges of a bulk crystal in our DFT code, 2 runs (2 to 3 atoms): 5 to 17 s each on 16 vCPUs (AMD EPYC).", "r²SCAN+rVV10 relaxation of a slab in our DFT code, 3 runs (56 to 140 atoms): 33 to 278 s each on 16 vCPUs (AMD EPYC, Intel Xeon).", "r²SCAN+rVV10 single point of a slab in our DFT code, 3 runs (56 to 140 atoms): 51 to 331 s each on 16 vCPUs (AMD EPYC)."]}